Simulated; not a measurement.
{"series": "Clusters of 3 atoms on Pt(111)", "what_changes": "the metal", "about": "These values are gathered from the members' own records, and the series may have further members that aren't given here. A pair of members is compared in the methods that have both. The methods disagree on it if two put it in opposite orders, each by more than any stated margin, and it's otherwise too close to tell if one is within that margin. Signs are counted likewise. A percentage is null where the mean size is within the margin. Agreement between methods doesn't show that they're right.", "quantities": [{"quantity": "binding per atom, against lone adatoms, in eV", "methods_and_checks": ["Slab DFT in our DFT code, on the lowest flat and heaped clusters that a search with learned potentials and DFT found. Each semilocal method relaxed those, and any hybrid's or VASP's values are single points. A positive binding is a gain. One that breaks or much stretches a bond of the slab counts as reacted, and is used only where no other was found, or where most clusters react. A cluster is heaped if an atom sits on top of others, or stands over 1.2 Å above one and clearly further from the slab, so an upright one counts. Any other is called flat, and can be tilted, puckered or even three-dimensional. Either may be a saddle. This method missed our own marks against measurements. In r²SCAN+rVV10, dimers' binding on metals had a median error of 47% (0.09 eV; always guessing the measured median gives 34%), too strong in 6 of 14, with the right sign in 10 of 11 changes over 0.1 eV. Lone atoms' binding, nearly all on metals, had a median error of 26% (0.53 eV; always guessing the measured median gives 15%), too strong in 21 of 26, with the right sign in 48 of 62 changes over 0.1 eV. Whether the flat cluster of six is the lower gave the observed wetting in 50 of 59 pairs, and wrongly said 'wets' in 9 and 'does not wet' in 0, while guessing that metals alone are wetted gets 50. No nitride, silica or passivated face was among these. The search can miss a form's lowest cluster, and the slab, its mesh or a sheet's cell can be too small. A search of twice the effort from another seed, on 25 random pairs whose surface mostly stays intact, ended over 0.1 eV lower for 8 of 129 structures and as much higher for 1 (by at most 1.2 eV, or 11% of that one's binding against free atoms). It found 6 forms that the first hadn't, and missed 3. With a denser mesh (and a metal one layer thicker) or a wider sheet, the binding per atom of 12 clusters of four against free atoms moved by at most 0.09 eV (2%). Heaped less flat moved by at most 0.11 eV (10% of its mean size), but for one case whose new search missed the lowest heap, by 2.0 eV."], "members": [{"member": "Ag", "note": "Its own record lists doubts.", "r²SCAN+rVV10": 0.09, "RPBE": 0.01, "PBEsol": 0.12}, {"member": "Al", "note": "Its own record lists doubts.", "r²SCAN+rVV10": -0.09, "RPBE": -0.07, "PBEsol": -0.07}, {"member": "Au", "note": "Its own record lists doubts.", "r²SCAN+rVV10": 0.16, "RPBE": 0.06, "PBEsol": 0.2}, {"member": "Bi", "note": "Its own record lists doubts.", "r²SCAN+rVV10": -0.35, "RPBE": -0.33, "PBEsol": -0.31}, {"member": "Co", "note": "Its own record lists doubts.", "r²SCAN+rVV10": 0.19, "RPBE": 0.24}, {"member": "Cu", "note": "Its own record lists doubts.", "r²SCAN+rVV10": 0.16, "RPBE": 0.1, "PBEsol": 0.18}, {"member": "Fe", "note": "Its own record lists doubts.", "r²SCAN+rVV10": -0.03, "RPBE": -0.03}, {"member": "In", "note": "Its own record lists doubts.", "r²SCAN+rVV10": -0.07, "RPBE": -0.11, "PBEsol": -0.08}, {"member": "Ir", "note": "Its own record lists doubts.", "r²SCAN+rVV10": 0.73, "RPBE": 0.68, "PBEsol": 0.9}, {"member": "Mg", "note": "Its own record lists doubts.", "r²SCAN+rVV10": -0.18, "RPBE": -0.14, "PBEsol": -0.16}, {"member": "Mn", "note": "Its own record lists doubts.", "r²SCAN+rVV10": -0.07, "RPBE": -0.06, "PBEsol": 0.0}, {"member": "Mo", "note": "Its own record lists doubts.", "r²SCAN+rVV10": 0.44, "RPBE": 0.38, "PBEsol": 0.56}, {"member": "Nb", "note": "Its own record lists doubts.", "r²SCAN+rVV10": -0.49, "RPBE": -0.49, "PBEsol": -0.36}, {"member": "Ni", "note": "Its own record lists doubts.", "r²SCAN+rVV10": 0.16, "RPBE": 0.16}, {"member": "Pd", "note": "Its own record lists doubts.", "r²SCAN+rVV10": 0.15, "RPBE": 0.09, "PBEsol": 0.2}, {"member": "Pt", "note": "Its own record lists doubts.", "r²SCAN+rVV10": 0.35, "RPBE": 0.28, "PBEsol": 0.42}, {"member": "Re", "note": "Its own record lists doubts.", "r²SCAN+rVV10": 0.84, "RPBE": 0.75, "PBEsol": 0.99}, {"member": "Rh", "note": "Its own record lists doubts.", "r²SCAN+rVV10": 0.55, "RPBE": 0.41, "PBEsol": 0.56}, {"member": "Ru", "note": "Its own record lists doubts.", "r²SCAN+rVV10": 0.34, "RPBE": 0.43, "PBEsol": 0.68}, {"member": "Sb", "note": "Its own record lists doubts.", "r²SCAN+rVV10": -0.33, "PBEsol": -0.29}, {"member": "Sn", "note": "Its own record lists doubts.", "r²SCAN+rVV10": -0.19, "RPBE": -0.19, "PBEsol": -0.18}, {"member": "Ta", "note": "A reacted structure lies 4.0 eV lower in r²SCAN+rVV10. Its own record lists doubts.", "r²SCAN+rVV10": -0.54, "RPBE": -0.57, "PBEsol": -0.45}, {"member": "Ti", "note": "A reacted structure lies 2.6 eV lower in r²SCAN+rVV10. Its own record lists doubts.", "r²SCAN+rVV10": -0.64, "RPBE": -0.61, "PBEsol": -0.63}, {"member": "W", "note": "Its own record lists doubts.", "r²SCAN+rVV10": 0.31, "RPBE": 0.23, "PBEsol": 0.41}], "agreement": {"margin": 0.04, "RPBE against r²SCAN+rVV10": {"on_each_member's_sign": {"agree": 21, "disagree": 0, "too_close_to_tell": 2}, "on_each_pair's_order": {"agree": 225, "disagree": 1, "too_close_to_tell": 27}, "mean_difference": -0.0261, "mean_absolute_difference_as_percent_of_the_mean_size": 15.7, "mean_absolute_difference_in_changes_between_members_as_percent_of_their_mean_size": 14.8}, "PBEsol against r²SCAN+rVV10": {"on_each_member's_sign": {"agree": 20, "disagree": 0, "too_close_to_tell": 1}, "on_each_pair's_order": {"agree": 196, "disagree": 2, "too_close_to_tell": 12}, "mean_difference": 0.0724, "mean_absolute_difference_as_percent_of_the_mean_size": 21.8, "mean_absolute_difference_in_changes_between_members_as_percent_of_their_mean_size": 16.7}}}, {"quantity": "energy per atom over the bulk metal, in eV", "methods_and_checks": ["Slab DFT in our DFT code, on the lowest flat and heaped clusters that a search with learned potentials and DFT found. Each semilocal method relaxed those, and any hybrid's or VASP's values are single points. A positive binding is a gain. One that breaks or much stretches a bond of the slab counts as reacted, and is used only where no other was found, or where most clusters react. A cluster is heaped if an atom sits on top of others, or stands over 1.2 Å above one and clearly further from the slab, so an upright one counts. Any other is called flat, and can be tilted, puckered or even three-dimensional. Either may be a saddle. This method missed our own marks against measurements. In r²SCAN+rVV10, dimers' binding on metals had a median error of 47% (0.09 eV; always guessing the measured median gives 34%), too strong in 6 of 14, with the right sign in 10 of 11 changes over 0.1 eV. Lone atoms' binding, nearly all on metals, had a median error of 26% (0.53 eV; always guessing the measured median gives 15%), too strong in 21 of 26, with the right sign in 48 of 62 changes over 0.1 eV. Whether the flat cluster of six is the lower gave the observed wetting in 50 of 59 pairs, and wrongly said 'wets' in 9 and 'does not wet' in 0, while guessing that metals alone are wetted gets 50. No nitride, silica or passivated face was among these. The search can miss a form's lowest cluster, and the slab, its mesh or a sheet's cell can be too small. A search of twice the effort from another seed, on 25 random pairs whose surface mostly stays intact, ended over 0.1 eV lower for 8 of 129 structures and as much higher for 1 (by at most 1.2 eV, or 11% of that one's binding against free atoms). It found 6 forms that the first hadn't, and missed 3. With a denser mesh (and a metal one layer thicker) or a wider sheet, the binding per atom of 12 clusters of four against free atoms moved by at most 0.09 eV (2%). Heaped less flat moved by at most 0.11 eV (10% of its mean size), but for one case whose new search missed the lowest heap, by 2.0 eV."], "members": [{"member": "Ag", "note": "Its own record lists doubts.", "r²SCAN+rVV10": 0.02, "RPBE": -0.11, "PBEsol": 0.08}, {"member": "Al", "note": "Its own record lists doubts.", "r²SCAN+rVV10": -1.45, "RPBE": -1.2, "PBEsol": -1.31}, {"member": "Au", "note": "Its own record lists doubts.", "r²SCAN+rVV10": 0.3, "RPBE": 0.08, "PBEsol": 0.31}, {"member": "Co", "note": "Its own record lists doubts.", "r²SCAN+rVV10": 0.55, "RPBE": 0.69}, {"member": "Cu", "note": "Its own record lists doubts.", "r²SCAN+rVV10": 0.25, "RPBE": 0.15, "PBEsol": 0.29}, {"member": "Fe", "note": "Its own record lists doubts.", "r²SCAN+rVV10": 0.24, "RPBE": 0.41}, {"member": "Ir", "note": "Its own record lists doubts.", "r²SCAN+rVV10": 1.81, "RPBE": 1.54, "PBEsol": 1.89}, {"member": "Mg", "note": "Its own record lists doubts.", "r²SCAN+rVV10": -1.51, "RPBE": -1.19, "PBEsol": -1.38}, {"member": "Mo", "note": "Its own record lists doubts.", "r²SCAN+rVV10": 1.04, "RPBE": 0.97, "PBEsol": 1.12}, {"member": "Nb", "note": "Its own record lists doubts.", "r²SCAN+rVV10": 0.24, "RPBE": 0.35, "PBEsol": 0.43}, {"member": "Ni", "note": "Its own record lists doubts.", "r²SCAN+rVV10": 0.5, "RPBE": 0.58}, {"member": "Pd", "note": "Its own record lists doubts.", "r²SCAN+rVV10": 0.51, "RPBE": 0.32, "PBEsol": 0.58}, {"member": "Pt", "note": "Its own record lists doubts.", "r²SCAN+rVV10": 0.91, "RPBE": 0.68, "PBEsol": 1.0}, {"member": "Re", "note": "Its own record lists doubts.", "r²SCAN+rVV10": 1.91, "RPBE": 1.78, "PBEsol": 2.0}, {"member": "Rh", "note": "Its own record lists doubts.", "r²SCAN+rVV10": 1.07, "RPBE": 0.97, "PBEsol": 1.31}, {"member": "Ru", "note": "Its own record lists doubts.", "r²SCAN+rVV10": 1.51, "RPBE": 1.48, "PBEsol": 1.81}, {"member": "Ta", "note": "A reacted structure lies 4.0 eV lower in r²SCAN+rVV10. Its own record lists doubts.", "r²SCAN+rVV10": 0.53, "RPBE": 0.58, "PBEsol": 0.66}, {"member": "Ti", "note": "A reacted structure lies 2.6 eV lower in r²SCAN+rVV10. Its own record lists doubts.", "r²SCAN+rVV10": -1.14, "RPBE": -0.9, "PBEsol": -0.91}, {"member": "W", "note": "Its own record lists doubts.", "r²SCAN+rVV10": 1.67, "RPBE": 1.53, "PBEsol": 1.68}], "agreement": {"margin": 0.04, "RPBE against r²SCAN+rVV10": {"on_each_member's_sign": {"agree": 18, "disagree": 0, "too_close_to_tell": 1}, "on_each_pair's_order": {"agree": 154, "disagree": 4, "too_close_to_tell": 13}, "mean_difference": -0.0132, "mean_absolute_difference_as_percent_of_the_mean_size": 17.3, "mean_absolute_difference_in_changes_between_members_as_percent_of_their_mean_size": 18.8}, "PBEsol against r²SCAN+rVV10": {"on_each_member's_sign": {"agree": 15, "disagree": 0, "too_close_to_tell": 1}, "on_each_pair's_order": {"agree": 114, "disagree": 2, "too_close_to_tell": 4}, "mean_difference": 0.118, "mean_absolute_difference_as_percent_of_the_mean_size": 11.9, "mean_absolute_difference_in_changes_between_members_as_percent_of_their_mean_size": 7.7}}}, {"quantity": "heaped less flat, for the whole cluster (positive if flat is lower), in eV", "methods_and_checks": ["Slab DFT in our DFT code, on the lowest flat and heaped clusters that a search with learned potentials and DFT found. Each semilocal method relaxed those, and any hybrid's or VASP's values are single points. A positive binding is a gain. One that breaks or much stretches a bond of the slab counts as reacted, and is used only where no other was found, or where most clusters react. A cluster is heaped if an atom sits on top of others, or stands over 1.2 Å above one and clearly further from the slab, so an upright one counts. Any other is called flat, and can be tilted, puckered or even three-dimensional. Either may be a saddle. This method missed our own marks against measurements. In r²SCAN+rVV10, dimers' binding on metals had a median error of 47% (0.09 eV; always guessing the measured median gives 34%), too strong in 6 of 14, with the right sign in 10 of 11 changes over 0.1 eV. Lone atoms' binding, nearly all on metals, had a median error of 26% (0.53 eV; always guessing the measured median gives 15%), too strong in 21 of 26, with the right sign in 48 of 62 changes over 0.1 eV. Whether the flat cluster of six is the lower gave the observed wetting in 50 of 59 pairs, and wrongly said 'wets' in 9 and 'does not wet' in 0, while guessing that metals alone are wetted gets 50. No nitride, silica or passivated face was among these. The search can miss a form's lowest cluster, and the slab, its mesh or a sheet's cell can be too small. A search of twice the effort from another seed, on 25 random pairs whose surface mostly stays intact, ended over 0.1 eV lower for 8 of 129 structures and as much higher for 1 (by at most 1.2 eV, or 11% of that one's binding against free atoms). It found 6 forms that the first hadn't, and missed 3. With a denser mesh (and a metal one layer thicker) or a wider sheet, the binding per atom of 12 clusters of four against free atoms moved by at most 0.09 eV (2%). Heaped less flat moved by at most 0.11 eV (10% of its mean size), but for one case whose new search missed the lowest heap, by 2.0 eV."], "members": [{"member": "Au", "note": "Its own record lists doubts.", "r²SCAN+rVV10": 0.74, "RPBE": 0.26, "PBEsol": 0.67}, {"member": "Cu", "note": "Its own record lists doubts.", "r²SCAN+rVV10": 1.54, "RPBE": 1.06, "PBEsol": 1.45}, {"member": "In", "note": "Its own record lists doubts.", "r²SCAN+rVV10": 1.75, "RPBE": 1.29, "PBEsol": 1.59}, {"member": "Ir", "note": "Its own record lists doubts.", "r²SCAN+rVV10": 1.12, "RPBE": 0.79, "PBEsol": 1.12}, {"member": "Pt", "note": "Its own record lists doubts.", "r²SCAN+rVV10": 1.31, "RPBE": 0.87, "PBEsol": 1.18}, {"member": "Re", "note": "Its own record lists doubts.", "r²SCAN+rVV10": 1.59, "RPBE": 1.04, "PBEsol": 1.49}, {"member": "Rh", "note": "Its own record lists doubts.", "r²SCAN+rVV10": 2.16, "RPBE": 1.59, "PBEsol": 1.9}, {"member": "Ru", "note": "Its own record lists doubts.", "r²SCAN+rVV10": 1.87, "RPBE": 1.25, "PBEsol": 1.48}, {"member": "Sb", "note": "Its own record lists doubts.", "r²SCAN+rVV10": 3.07, "PBEsol": 2.88}, {"member": "Sn", "note": "Its own record lists doubts.", "r²SCAN+rVV10": 2.87, "RPBE": 2.46, "PBEsol": 2.73}], "agreement": {"margin": 0.05, "all methods": {"on_each_member's_sign": {"agree": 10, "disagree": 0}, "on_each_pair's_order": {"agree": 41, "disagree": 1, "too_close_to_tell": 3}}, "PBEsol against r²SCAN+rVV10": {"on_each_member's_sign": {"agree": 10, "disagree": 0}, "on_each_pair's_order": {"agree": 41, "disagree": 1, "too_close_to_tell": 3}, "mean_difference": -0.153, "mean_absolute_difference_as_percent_of_the_mean_size": 8.5, "mean_absolute_difference_in_changes_between_members_as_percent_of_their_mean_size": 14.3}, "RPBE against r²SCAN+rVV10": {"on_each_member's_sign": {"agree": 9, "disagree": 0}, "on_each_pair's_order": {"agree": 34, "disagree": 0, "too_close_to_tell": 2}, "mean_difference": -0.482, "mean_absolute_difference_as_percent_of_the_mean_size": 29.0, "mean_absolute_difference_in_changes_between_members_as_percent_of_their_mean_size": 14.5}}}]}